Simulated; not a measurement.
{"material": "I4/mmm Bi₂O₂Te(112) on P4₂/nmc ZrO₂(001)", "family": "junctions of semiconductors and insulators", "design": {"substrate": "ZrO2 P4_2/nmc", "film": "Bi2O2Te", "fit": 1}, "method": "One abrupt interface between two stoichiometric slabs in vacuum, at 0 K, with the film strained to the substrate. Indices are on the axes of each space group's standard setting. Each crystal was relaxed beforehand in r²SCAN+rVV10 in VASP. The learned potential PET-MAD ranked its faces and endings, and with D3 chose the arrangement, and but for magnetic metals and some other magnets set the film's thinning and inner displacements and each slab's far face, which DFT holds as they are. r²SCAN+rVV10 in our DFT code (PAW, 480 eV, dipole correction) relaxed up to 6 Å on each side of the interface, and the same atoms of each slab alone, for up to three pairs of endings. The values are those of the pair with the highest work of separation less the cost of its two cuts, which is the potential's less what the bare slabs gain in DFT. Band edges are those of the unstrained bulk crystals in HSE06, plus any spin–orbit shift, lined up by the atoms' potentials in each slab's middle, and followed to the interface along any field there. The spin–orbit shifts of Bi₂O₂Te are HSE06's own, on that build. They're how far the whole zone's edges move, against the mean potential, when the coupling is turned on. The spin–orbit shifts of ZrO₂ are from r²SCAN in VASP. A bare slab's levels follow its field only until a band edge reaches the Fermi level, but the dipole follows it all the way, as the joined cell's levels do.", "check_against_measurements": {"summary": "The valence offsets were compared with published measurements on 103 pairs, whatever face was measured, and the conduction offsets on 40, many of them derived from measured gaps. They were 0.91 and 0.93 eV off (root mean square). Half of the valence offsets were within 0.38 eV, but 19 missed by over 1 eV, and the worst by 3.9 eV. Sorted afterwards, those with a face that is said to be made neutral by a partly filled plane, or with a warning of a field, did no better than predicting no change, and those with a gap of over 6 eV were about 1.2 eV off. The work and the dipole are unchecked. About a fifth of the library was added after this comparison: most of its magnets, ordered alloys and semimetals, every crystal of over 24 atoms, and those with Pr, Nd or a noble gas.", "properties": {"valence offset": {"bar": "missed, with a mean error in a change of 0.92 eV, against a bar of 0.35 and 1.76 for predicting no change", "least_change_taken_as_resolved": "0.95 eV"}, "conduction offset": {"bar": "missed, with a mean error in a change of 0.70 eV, against a bar of 0.35 and 1.42 for predicting no change", "least_change_taken_as_resolved": "0.95 eV"}}}, "known_limit": "Our DFT code often warns that a k-mesh, which is shifted off Γ, lacks the crystal's symmetry. For 107 bulk crystals with that warning, the HSE06 gaps were within 0.1 eV of VASP's. Its effect on the slabs is untested.", "warnings": ["Nothing tests how far the two crystals would react in time, or whether this interface could be grown. Other faces, endings or oxygen contents can give very different values."], "caution": "Some of these results are doubtful; see the notes after them.", "substrate": {"formula": "ZrO2", "space_group": "P4_2/nmc", "lattice_lengths_A": [3.596, 3.596, 5.201], "face": "(001)", "cells_in_the_ending": 1, "outer_planes_before_relaxing": "O, Zr at 1.0 Å, O at 2.1 Å, O at 2.6 Å", "on_the_relaxed_bare_face": "each element's outermost atom lies at a depth of 0.0 Å for O and 0.9 Å for Zr", "hse06_gap_eV": 5.69, "r2scan_rvv10_gap_without_spin_orbit_coupling_eV": 4.58, "spin_orbit_coupling_included": true, "bare_ionisation_energy_eV": 8.9, "bare_electron_affinity_eV": 3.2}, "film": {"formula": "Bi2O2Te", "space_group": "I4/mmm", "lattice_lengths_A": [3.98, 3.98, 12.696], "face": "(112)", "cells_in_the_ending": 1, "outer_planes_before_relaxing": "Bi, O₂Te at 0.8 Å, Bi at 1.6 Å, Bi at 2.6 Å", "on_the_relaxed_bare_face": "each element's outermost atom lies at a depth of 0.0 Å for Bi, 0.2 Å for Te and 0.5 Å for O", "note": "The lattice lengths are the unstrained crystal's, and the bare levels the strained film's.", "hse06_gap_eV": 0.1, "r2scan_rvv10_gap_without_spin_orbit_coupling_eV": 0.18, "spin_orbit_coupling_included": true, "bare_ionisation_energy_eV": null, "bare_electron_affinity_eV": null}, "fit": "2 cells of Bi₂O₂Te(112) on 6 of ZrO₂(001), with [11-1] along [100], in 77.6 Å² and 216 atoms; the film is strained by +3.6% and −4.2% in the plane and +0.7% along its normal", "values": {"valence_offset_eV": 3.77, "conduction_offset_eV": -1.83, "work_of_separation_J_per_m2": 0.57, "shortest_distance_across_A": 2.32, "interface_dipole_eV": -0.34, "alignment": "straddling (type I), with the lower conduction edge in Bi₂O₂Te and the higher valence edge in Bi₂O₂Te"}, "standard_errors": {}, "definitions": {"valence_offset_eV": "The film's valence edge less the substrate's.", "conduction_offset_eV": "The film's conduction edge less the substrate's.", "work_of_separation_J_per_m2": "The energy to part the interface into two relaxed slabs, with the film still strained.", "shortest_distance_across_A": "The shortest distance between an atom of the substrate and one of the film.", "interface_dipole_eV": "How far joining raises the film's levels against the substrate's, from where a common vacuum level puts them."}, "search": ["the learned potential PET-MAD, with D3's dispersion, relaxed 32 placings, and has a work of separation of 0.70 J/m² for this one", "ZrO₂ ends, before relaxing and in one cell of its face, in O, Zr at 1.0 Å, O at 2.1 Å, O at 2.6 Å", "Bi₂O₂Te ends, before relaxing and in one cell of its face, in Bi, O₂Te at 0.8 Å, Bi at 1.6 Å, Bi at 2.6 Å"], "other_endings": [], "bonding": "shortest distance across 2.32 Å (Bi–O, the film's atom first); contacts within 1.17 times their covalent radii and 0.7 Å of both atoms' shortest: Bi–O 2.6 per nm² at 2.32–2.49 Å, Te–Zr 2.6 per nm² at 3.13–3.14 Å", "structure": {"cell_A": [[7.192, 0.0, 0.0], [0.0, 10.788, 0.0], [0.0, 0.0, 56.0]], "symbols": "O Zr O O Zr O O Zr O O Zr O O Zr O O Zr O O Zr O O Zr O O Zr O O Zr O O Zr O O Zr O O Zr O O Zr O O Zr O O Zr O O Zr O O Zr O O Zr O O Zr O O Zr O O Zr O O Zr O O Zr O O Zr O O Zr O O Zr O O Zr O O Zr O O Zr O O Zr O O Zr O O Zr O O Zr O O Zr O O Zr O O Zr O O Zr O O Zr O O Zr O O Zr O O Zr O Bi O O Te Bi Bi O O Te Bi Bi O O Te Bi Bi O O Te Bi Bi O O Te Bi Bi O O Te Bi Bi O O Te Bi Bi O O Te Bi Bi O O Te Bi Bi O O Te Bi Bi O O Te Bi Bi O O Te Bi Bi O O Te Bi Bi O O Te Bi Bi O O Te Bi Bi O O Te Bi Bi O O Te Bi Bi O O Te Bi", "substrate_atoms": 126, "positions_from_the_learned_potential_A": [[1.78, 0.01, 7.49], [1.78, 1.8, 8.43], [7.18, 1.81, 9.37], [1.78, 0.01, 10.1], [7.17, 0.0, 11.07], [7.19, 1.8, 12.08], [1.8, 0.0, 12.68], [1.8, 1.8, 13.69], [0.0, 1.8, 14.73], [1.8, 0.0, 15.25], [0.0, 0.0, 16.29], [0.0, 1.8, 17.33], [1.8, 0.0, 17.85], [1.8, 1.8, 18.89], [0.0, 1.82, 19.93], [1.8, 0.04, 20.53], [0.01, 0.02, 21.5], [6.93, 1.81, 22.5], [1.61, 0.03, 23.23], [1.81, 1.8, 24.13], [7.13, 1.78, 25.08], [1.78, 3.6, 7.49], [1.78, 5.4, 8.43], [7.18, 5.4, 9.37], [1.78, 3.6, 10.1], [7.17, 3.6, 11.07], [7.19, 5.4, 12.08], [1.8, 3.6, 12.68], [1.8, 5.39, 13.69], [0.0, 5.39, 14.73], [1.8, 3.6, 15.25], [0.0, 3.6, 16.29], [0.0, 5.39, 17.33], [1.8, 3.6, 17.85], [1.8, 5.39, 18.89], [0.0, 5.42, 19.94], [1.78, 3.61, 20.54], [7.19, 3.61, 21.52], [6.99, 5.4, 22.51], [1.6, 3.59, 23.26], [1.75, 5.45, 24.07], [0.0, 5.76, 25.08], [1.78, 7.2, 7.49], [1.78, 9.0, 8.43], [7.18, 9.0, 9.37], [1.78, 7.2, 10.1], [7.17, 7.19, 11.07], [7.19, 8.99, 12.08], [1.8, 7.19, 12.68], [1.8, 8.99, 13.69], [0.0, 8.99, 14.73], [1.8, 7.19, 15.25], [0.0, 7.19, 16.29], [0.0, 8.99, 17.33], [1.8, 7.19, 17.85], [1.8, 8.99, 18.89], [7.19, 9.02, 19.92], [1.8, 7.22, 20.47], [0.01, 7.19, 21.48], [7.08, 9.01, 22.47], [1.66, 7.2, 23.06], [1.51, 8.96, 24.06], [7.01, 8.68, 25.08], [5.38, 0.01, 7.49], [5.38, 1.8, 8.43], [3.58, 1.81, 9.37], [5.38, 0.01, 10.1], [3.58, 0.0, 11.07], [3.59, 1.8, 12.08], [5.39, 0.0, 12.68], [5.39, 1.8, 13.69], [3.6, 1.8, 14.73], [5.39, 0.0, 15.25], [3.6, 0.0, 16.29], [3.6, 1.8, 17.33], [5.39, 0.0, 17.85], [5.39, 1.8, 18.89], [3.6, 1.84, 19.95], [5.38, 0.03, 20.53], [3.61, 10.78, 21.5], [3.47, 1.81, 22.55], [5.17, 10.76, 23.32], [5.26, 1.8, 24.12], [3.5, 1.79, 25.19], [5.38, 3.6, 7.49], [5.38, 5.4, 8.43], [3.58, 5.4, 9.37], [5.38, 3.6, 10.1], [3.58, 3.6, 11.07], [3.59, 5.4, 12.08], [5.39, 3.6, 12.68], [5.39, 5.39, 13.69], [3.6, 5.39, 14.73], [5.39, 3.6, 15.25], [3.6, 3.6, 16.29], [3.6, 5.39, 17.33], [5.39, 3.6, 17.85], [5.39, 5.39, 18.89], [3.6, 5.39, 19.93], [5.39, 3.62, 20.52], [3.61, 3.61, 21.48], [3.42, 5.38, 22.48], [5.18, 3.63, 23.29], [5.28, 5.42, 24.23], [3.43, 5.64, 25.06], [5.38, 7.2, 7.49], [5.38, 9.0, 8.43], [3.58, 9.0, 9.37], [5.38, 7.2, 10.1], [3.58, 7.19, 11.07], [3.59, 8.99, 12.08], [5.39, 7.19, 12.68], [5.39, 8.99, 13.69], [3.6, 8.99, 14.73], [5.39, 7.19, 15.25], [3.6, 7.19, 16.29], [3.6, 8.99, 17.33], [5.39, 7.19, 17.85], [5.39, 8.99, 18.89], [3.6, 9.04, 19.94], [5.37, 7.22, 20.53], [3.58, 7.2, 21.51], [3.48, 9.01, 22.51], [5.16, 7.21, 23.3], [5.02, 8.98, 24.27], [3.2, 8.78, 25.08], [5.62, 7.17, 48.51], [3.89, 8.47, 48.03], [3.89, 5.86, 48.03], [0.16, 4.47, 48.28], [2.24, 7.16, 47.41], [4.4, 4.47, 46.43], [2.61, 5.82, 45.59], [2.62, 8.51, 45.59], [6.23, 7.17, 45.63], [0.93, 9.86, 44.89], [3.19, 7.18, 43.77], [1.45, 8.5, 43.02], [1.45, 5.8, 43.02], [5.04, 4.46, 43.03], [6.93, 7.13, 42.25], [2.01, 4.49, 41.18], [0.27, 5.8, 40.43], [0.27, 8.5, 40.43], [3.86, 7.15, 40.44], [5.74, 9.83, 39.66], [0.82, 7.18, 38.59], [6.28, 8.5, 37.84], [6.28, 5.8, 37.84], [2.68, 4.46, 37.85], [4.56, 7.13, 37.07], [6.84, 4.49, 36.0], [5.1, 5.8, 35.25], [5.1, 8.5, 35.25], [1.49, 7.15, 35.26], [3.38, 9.83, 34.48], [5.65, 7.18, 33.41], [3.92, 8.5, 32.66], [3.92, 5.8, 32.66], [0.31, 4.46, 32.67], [2.22, 7.15, 31.86], [4.47, 4.47, 30.83], [2.78, 5.82, 30.04], [2.78, 8.49, 30.05], [6.26, 7.15, 30.09], [1.06, 9.84, 29.23], [3.2, 7.17, 28.2], [1.53, 8.46, 27.61], [1.54, 5.87, 27.6], [5.23, 4.38, 27.26], [7.04, 7.17, 27.02], [5.62, 1.77, 48.51], [3.89, 3.07, 48.03], [3.89, 0.47, 48.03], [0.16, 9.86, 48.28], [2.24, 1.77, 47.41], [4.4, 9.86, 46.43], [2.61, 0.43, 45.59], [2.62, 3.11, 45.59], [6.23, 1.77, 45.63], [0.93, 4.46, 44.89], [3.19, 1.79, 43.77], [1.45, 3.1, 43.02], [1.45, 0.41, 43.02], [5.04, 9.85, 43.03], [6.93, 1.74, 42.25], [2.01, 9.88, 41.18], [0.27, 0.41, 40.43], [0.27, 3.11, 40.43], [3.86, 1.76, 40.44], [5.74, 4.43, 39.66], [0.82, 1.79, 38.59], [6.28, 3.1, 37.84], [6.28, 0.41, 37.84], [2.68, 9.85, 37.85], [4.56, 1.74, 37.07], [6.84, 9.88, 36.0], [5.1, 0.41, 35.25], [5.1, 3.11, 35.25], [1.49, 1.76, 35.26], [3.38, 4.43, 34.48], [5.65, 1.79, 33.41], [3.92, 3.1, 32.66], [3.92, 0.41, 32.66], [0.31, 9.85, 32.67], [2.22, 1.76, 31.84], [4.48, 9.87, 30.83], [2.78, 0.41, 30.06], [2.78, 3.11, 30.07], [6.26, 1.76, 30.27], [1.06, 4.48, 29.2], [3.2, 1.77, 28.17], [1.53, 3.07, 27.57], [1.54, 0.45, 27.58], [5.15, 9.92, 27.31], [6.96, 1.76, 27.32]], "relaxed_positions_A": [[1.78, 0.01, 7.49], [1.78, 1.8, 8.43], [7.18, 1.81, 9.37], [1.78, 0.01, 10.1], [7.17, 0.0, 11.07], [7.19, 1.8, 12.08], [1.8, 0.0, 12.68], [1.8, 1.8, 13.69], [0.0, 1.8, 14.73], [1.8, 0.0, 15.25], [0.0, 0.0, 16.29], [0.0, 1.8, 17.33], [1.8, 0.0, 17.85], [1.8, 1.8, 18.89], [0.0, 1.79, 19.9], [1.8, 0.01, 20.5], [0.01, 0.03, 21.5], [7.07, 1.81, 22.5], [1.68, 0.02, 23.19], [1.74, 1.81, 24.09], [7.13, 1.77, 25.07], [1.78, 3.6, 7.49], [1.78, 5.4, 8.43], [7.18, 5.4, 9.37], [1.78, 3.6, 10.1], [7.17, 3.6, 11.07], [7.19, 5.4, 12.08], [1.8, 3.6, 12.68], [1.8, 5.39, 13.69], [0.0, 5.39, 14.73], [1.8, 3.6, 15.25], [0.0, 3.6, 16.29], [0.0, 5.39, 17.33], [1.8, 3.6, 17.85], [1.8, 5.39, 18.89], [-0.0, 5.39, 19.91], [1.78, 3.59, 20.51], [7.19, 3.61, 21.52], [7.04, 5.4, 22.49], [1.68, 3.62, 23.21], [1.78, 5.47, 24.08], [0.03, 5.76, 25.05], [1.78, 7.2, 7.49], [1.78, 9.0, 8.43], [7.18, 9.0, 9.37], [1.78, 7.2, 10.1], [7.17, 7.19, 11.07], [7.19, 8.99, 12.08], [1.8, 7.19, 12.68], [1.8, 8.99, 13.69], [0.0, 8.99, 14.73], [1.8, 7.19, 15.25], [0.0, 7.19, 16.29], [0.0, 8.99, 17.33], [1.8, 7.19, 17.85], [1.8, 8.99, 18.89], [7.19, 9.0, 19.9], [1.8, 7.19, 20.46], [0.01, 7.2, 21.49], [7.13, 9.02, 22.45], [1.71, 7.2, 23.03], [1.57, 8.96, 24.07], [7.06, 8.68, 25.05], [5.38, 0.01, 7.49], [5.38, 1.8, 8.43], [3.58, 1.81, 9.37], [5.38, 0.01, 10.1], [3.58, 0.0, 11.07], [3.59, 1.8, 12.08], [5.39, 0.0, 12.68], [5.39, 1.8, 13.69], [3.6, 1.8, 14.73], [5.39, 0.0, 15.25], [3.6, 0.0, 16.29], [3.6, 1.8, 17.33], [5.39, 0.0, 17.85], [5.39, 1.8, 18.89], [3.6, 1.81, 19.92], [5.38, 0.01, 20.53], [3.6, 10.8, 21.51], [3.52, 1.82, 22.54], [5.24, 10.79, 23.32], [5.2, 1.82, 24.2], [3.42, 1.79, 25.16], [5.38, 3.6, 7.49], [5.38, 5.4, 8.43], [3.58, 5.4, 9.37], [5.38, 3.6, 10.1], [3.58, 3.6, 11.07], [3.59, 5.4, 12.08], [5.39, 3.6, 12.68], [5.39, 5.39, 13.69], [3.6, 5.39, 14.73], [5.39, 3.6, 15.25], [3.6, 3.6, 16.29], [3.6, 5.39, 17.33], [5.39, 3.6, 17.85], [5.39, 5.39, 18.89], [3.6, 5.36, 19.91], [5.39, 3.59, 20.51], [3.6, 3.62, 21.5], [3.51, 5.39, 22.47], [5.26, 3.61, 23.28], [5.32, 5.42, 24.22], [3.46, 5.7, 25.04], [5.38, 7.2, 7.49], [5.38, 9.0, 8.43], [3.58, 9.0, 9.37], [5.38, 7.2, 10.1], [3.58, 7.19, 11.07], [3.59, 8.99, 12.08], [5.39, 7.19, 12.68], [5.39, 8.99, 13.69], [3.6, 8.99, 14.73], [5.39, 7.19, 15.25], [3.6, 7.19, 16.29], [3.6, 8.99, 17.33], [5.39, 7.19, 17.85], [5.39, 8.99, 18.89], [3.6, 9.01, 19.92], [5.37, 7.19, 20.5], [3.59, 7.22, 21.53], [3.54, 9.03, 22.49], [5.24, 7.22, 23.26], [5.1, 9.0, 24.27], [3.26, 8.73, 25.05], [5.63, 7.16, 48.56], [3.91, 8.46, 48.08], [3.9, 5.85, 48.08], [0.18, 4.46, 48.33], [2.25, 7.15, 47.46], [4.41, 4.46, 46.48], [2.62, 5.81, 45.64], [2.63, 8.5, 45.64], [6.24, 7.16, 45.68], [0.94, 9.85, 44.94], [3.2, 7.17, 43.82], [1.46, 8.49, 43.07], [1.46, 5.79, 43.07], [5.05, 4.45, 43.08], [6.94, 7.12, 42.3], [2.02, 4.48, 41.23], [0.28, 5.79, 40.48], [0.28, 8.49, 40.48], [3.87, 7.14, 40.49], [5.76, 9.82, 39.71], [0.84, 7.17, 38.65], [6.29, 8.49, 37.89], [6.29, 5.79, 37.89], [2.69, 4.45, 37.9], [4.58, 7.12, 37.12], [6.85, 4.48, 36.06], [5.11, 5.79, 35.3], [5.11, 8.49, 35.3], [1.51, 7.14, 35.31], [3.39, 9.82, 34.53], [5.67, 7.17, 33.47], [3.93, 8.49, 32.71], [3.93, 5.79, 32.71], [0.32, 4.45, 32.72], [2.22, 7.14, 31.92], [4.49, 4.45, 30.91], [2.79, 5.8, 30.07], [2.79, 8.49, 30.07], [6.28, 7.13, 30.11], [1.09, 9.83, 29.29], [3.19, 7.15, 28.24], [1.52, 8.45, 27.64], [1.52, 5.84, 27.64], [5.22, 4.32, 27.16], [7.03, 7.15, 27.11], [5.63, 1.76, 48.56], [3.91, 3.06, 48.08], [3.9, 0.46, 48.08], [0.18, 9.85, 48.33], [2.25, 1.76, 47.46], [4.41, 9.85, 46.48], [2.62, 0.42, 45.64], [2.63, 3.1, 45.64], [6.24, 1.76, 45.68], [0.94, 4.45, 44.94], [3.2, 1.78, 43.82], [1.46, 3.09, 43.07], [1.46, 0.4, 43.07], [5.05, 9.84, 43.08], [6.94, 1.73, 42.3], [2.02, 9.87, 41.23], [0.28, 0.4, 40.48], [0.28, 3.1, 40.48], [3.87, 1.75, 40.49], [5.76, 4.42, 39.71], [0.84, 1.78, 38.65], [6.29, 3.09, 37.89], [6.29, 0.4, 37.89], [2.69, 9.84, 37.9], [4.58, 1.73, 37.12], [6.85, 9.87, 36.06], [5.11, 0.4, 35.3], [5.11, 3.1, 35.3], [1.51, 1.75, 35.31], [3.39, 4.42, 34.53], [5.67, 1.78, 33.47], [3.93, 3.09, 32.71], [3.93, 0.4, 32.71], [0.32, 9.84, 32.72], [2.22, 1.74, 31.92], [4.5, 9.86, 30.9], [2.79, 0.4, 30.13], [2.79, 3.1, 30.13], [6.28, 1.75, 30.3], [1.09, 4.45, 29.28], [3.23, 1.75, 28.24], [1.57, 3.06, 27.64], [1.58, 0.42, 27.65], [5.15, 9.94, 27.26], [6.99, 1.74, 27.38]], "largest_force_eV_per_A": 0.146}, "notes_on_the_results": {"warnings": ["The slab of Bi₂O₂Te carries a field, by which its levels are put 0.20 eV lower at the interface than in its middle. The values are less sure for that.", "Spin–orbit coupling may close or invert Bi₂O₂Te's gap, so its edges may be out by a few tenths of an eV.", "The comparison with measurements had no search of the whole zone, and took every spin–orbit shift from r²SCAN, so it doesn't test how the edges of Bi₂O₂Te are found here."], "why_null": "Values of bare_ionisation_energy_eV and bare_electron_affinity_eV that aren't known to be sound are left out."}, "run_times": ["structure search with the learned potential PET-MAD and D3 (216 atoms): 1,024 s on 16 vCPUs (AMD EPYC).", "r²SCAN+rVV10 potentials and edges of a bulk crystal in our DFT code, 2 runs (5 to 6 atoms): 4 to 5 s each on 16 vCPUs (AMD EPYC, Intel Xeon).", "HSE06 band edges of a bulk crystal in our DFT code, 2 runs (5 to 6 atoms): 6 s each on 16 vCPUs (AMD EPYC).", "r²SCAN+rVV10 relaxation of a slab in our DFT code, 3 runs (90 to 216 atoms): 72 to 1,213 s each on 16 vCPUs (AMD EPYC).", "r²SCAN+rVV10 single point of a slab in our DFT code, 3 runs (90 to 216 atoms): 132 to 460 s each on 16 vCPUs (Intel Xeon).", "HSE06 band edges of ZrO₂, at listed points and over the zone, in our DFT code (6 atoms): 6 s on 16 vCPUs (Intel Xeon).", "HSE06 band edges of Bi₂O₂Te, at listed points and over the zone, in our DFT code (5 atoms): 12 s on 16 vCPUs (AMD EPYC).", "HSE06 band edges of Bi₂O₂Te over the zone, without and with spin–orbit coupling, each started from r²SCAN, in our DFT code (5 atoms): 234 s on 16 vCPUs (Intel Xeon)."]}